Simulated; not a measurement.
{"series": "The slip by 1/3[1 -1 0 0] on (0 0 0 1), in the glide set in wurtzite InN, by normal strain", "what_changes": "the normal strain", "about": "These values are gathered from the members' own records, and the series may have further members that aren't given here. A pair of members is compared in the methods that have both. The methods disagree on it if two put it in opposite orders, each by more than any stated margin, and it's otherwise too close to tell if one is within that margin. Signs are counted likewise. A percentage is null where the mean size is within the margin. Agreement between methods doesn't show that they're right.", "quantities": [{"quantity": "the highest energy on the straight path, in mJ/m²", "methods_and_checks": [{"for": ["−3% of normal strain", "+3% of normal strain"], "about": "r²SCAN relaxed a member in the DFT code, with plane waves and PAW, and any other functional is a single point on that structure, scaled to its own volume but for HSE06 and TASK. The strain lies along the normal, with the plane's lattice held. Every functional's energy is at r²SCAN's constant normal stress, and counts the work done against that, which is most of the strain's effect, so their agreement on it says little. The energy of slip hasn't been checked against measurements. The effect of strain or of carriers hasn't been checked against measurements."}, {"for": ["none"], "about": "r²SCAN relaxed a member in the DFT code, with plane waves and PAW, and any other functional is a single point on that structure, scaled to its own volume but for HSE06 and TASK. The energy of slip hasn't been checked against measurements."}], "members": [{"member": "−3% of normal strain", "r2SCAN": 1651.0, "HSE06": 1661.0, "PBEsol": 1593.0, "LDA": 1685.0}, {"member": "none", "note": "In HSE06 the DFT code warned of gap_may_close. That is a numerical caution on a cell with little or no gap, and not a finding.", "r2SCAN": 1454.0, "HSE06": 1462.0, "PBEsol": 1395.0, "LDA": 1487.0}, {"member": "+3% of normal strain", "note": "In HSE06 the DFT code warned of gap_may_close. That is a numerical caution on a cell with little or no gap, and not a finding.", "r2SCAN": 1289.0, "HSE06": 1297.0, "PBEsol": 1230.0, "LDA": 1320.0}], "agreement": {"margin": 5.0, "all methods": {"on_each_member's_sign": {"agree": 3, "disagree": 0}, "on_each_pair's_order": {"agree": 3, "disagree": 0}}, "HSE06 against r2SCAN": {"on_each_member's_sign": {"agree": 3, "disagree": 0}, "on_each_pair's_order": {"agree": 3, "disagree": 0}, "mean_difference": 8.67, "mean_absolute_difference_as_percent_of_the_mean_size": 0.6, "mean_absolute_difference_in_changes_between_members_as_percent_of_their_mean_size": 0.6}, "PBEsol against r2SCAN": {"on_each_member's_sign": {"agree": 3, "disagree": 0}, "on_each_pair's_order": {"agree": 3, "disagree": 0}, "mean_difference": -58.7, "mean_absolute_difference_as_percent_of_the_mean_size": 4.0, "mean_absolute_difference_in_changes_between_members_as_percent_of_their_mean_size": 0.3}, "LDA against r2SCAN": {"on_each_member's_sign": {"agree": 3, "disagree": 0}, "on_each_pair's_order": {"agree": 3, "disagree": 0}, "mean_difference": 32.7, "mean_absolute_difference_as_percent_of_the_mean_size": 2.2, "mean_absolute_difference_in_changes_between_members_as_percent_of_their_mean_size": 0.8}}}]}